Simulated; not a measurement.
{"formula": "RaMgF4", "space_group": "Cmc2_1", "property": "orbital make-up of the electronic states", "method": {"name": "r²SCAN, with Löwdin's projections of the states", "program": "our DFT code", "known_error": "In our tests on 61 crystals, our DFT code and VASP agreed within 0.05 eV on a centre and 1 point on a share nine times in ten, but another choice of orbitals often changes a share by 10 to 60% of itself, and typically moves a centre by 0.1 eV, or by 0.3 for an early metal's d and 0.7 for a metal's p."}, "notes": ["Our DFT code projects the states on free atoms' orbitals, made orthogonal by Löwdin's method, and our own script averages over energy, so counts and shares are approximate.", "A shell's centre is the mean energy of the middle 80% of its filled states, over all its element's atoms, and its marks are the means around their 10% and 90% points. Its count includes its share of the bonds, so a formally empty shell has one too.", "What a shell has below the lowest energy that is counted, as in the 2s bands of N, O and F, is left out, so its count can be short.", "Energies are from the valence-band top, and states are counted down to −12 eV. A shell may have gaps between its marks, so its centre is a mean and needn't be a level. Weight in a distant band can pull a mark far out, and the centre too.", "The shares of the highest filled and the lowest empty state are means over any states that are degenerate with them. Those within 0.3 eV can differ, since a flatter band nearby can outweigh that state.", "The empty d shell of Ra is projected on for the shares, and not for the counts.", "The d shell of Ra is wide enough to take in part of the neighbours' states, so its weight in the filled states can be too high.", "The values leave out spin–orbit coupling.", "The remaining notes are on the crystal's structure and ground state.", "Nearly all the compounds of Ra from which the hull is built are copies of like elements' compounds, so a missing competing phase is likelier than usual.", "The gap of a halide in r²SCAN is typically 25 to 35% too narrow, by our tests.", "With spin–orbit coupling a gap in r²SCAN is usually too narrow, so it needn't be nearer the real one than the gap without."], "caution": "Some of these results are doubtful; see the notes after them.", "values": {"filled_shells": {"F 2p": {"electrons_per_atom": 5.8, "centre_eV": -1.12, "lower_mark_eV": -2.5, "upper_mark_eV": -0.2}}, "shares_within_0.3_eV_of_the_valence_band_top_percent": {"F 2p": 95, "Ra 6d": 1, "the rest": 4}, "shares_within_0.3_eV_of_the_conduction_band_bottom_percent": {"Ra 6d": 2, "F 2p": 1, "the rest": 97}, "shares_of_the_highest_filled_state_percent": {"F 2p": 95, "the rest": 5}, "shares_of_the_lowest_empty_state_percent": {"Ra 6d": 1, "the rest": 99}}, "structure": {"cell": {"a": 4.217, "b": 14.399, "c": 5.883}, "sites": [["Ra", "4a", 0, 0.1408, 0], ["Mg", "4a", 0, 0.4101, 0.0084], ["F", "4a", 0, 0.0805, 0.5092], ["F", "4a", 0, 0.3112, 0.2315], ["F", "4a", 0, 0.3182, 0.7698], ["F", "4a", 0, 0.4938, 0.2733]], "relaxed_in": "r²SCAN", "starting_structure": "a guess, made by putting other elements into another crystal's structure, with its cell estimated from like compounds, by learned potentials and a fit to DFT's volumes"}, "ground_state": {"method": "r²SCAN", "program": "our DFT code", "energy_above_hull_meV_per_atom": 7, "magnetic_order": "none"}, "notes_on_the_results": {"notes": ["The rest of the states lies in shells that aren't named, such as most elements' outer s, or in no orbital, as between the atoms. At the conduction-band bottom it is so large that the named shells are a poor description. Most metals' empty p shells aren't projected on, so their neighbours' counts and shares take in part of that weight."]}, "run_times": {"this_property": ["Our DFT code, r²SCAN single point with density of states, 2 runs (12 atoms, 180 k-points, 1,960-point k-mesh for the density of states): 73 s to 1.9 min each on 16 vCPUs (Intel Xeon).", "Of these, the runs added for the analysis of the shells (methods run: r²SCAN) used 30 vCPU-minutes.", "Of these, the runs added for the analysis of the band edges (methods run: r²SCAN) used 19 vCPU-minutes.", "A calculation may also rest on runs that weren't added for it."]}}